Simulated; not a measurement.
{"reaction": "Pt(CH2CHCH2)2 + SiH2Cl2 → Pt(CH2CHCH2)Cl + SiH2ClCH2CHCH2", "what": "Exchange of ligands in the gas: CH2CHCH2 on Pt changes places with Cl on the Si of SiH2Cl2.", "abbreviations": {"CH2CHCH2": "allyl"}, "about": "One reaction of two uncharged molecules in the gas. The first is a precursor for atomic layer or chemical vapour deposition, a fragment of one or the product of its earlier exchanges, and the other a co-reactant, etchant, by-product or radical that it may meet. Such reactions run where doses overlap, and are only analogues of those on a surface. The reaction was listed by rule, so the same pair may react faster in another way, and its molecules may never have been made. Each is taken as a monomer, though some, such as BH3 and many of Al's, dimerise. Formulas show which atoms are joined, and no multiple bonds.", "method": {"program": "PySCF 2.15.1, in Gaussian basis sets with density fitting. Elements beyond Kr have scalar-relativistic core potentials, and lighter ones no relativity.", "search": "The learned potential OrbMol-v2 searched each molecule's shapes, conformers and spins. It sought the path from random guesses with the bonds half made, and by drawing the free molecules together, and followed each saddle down on both sides. Isomers of one complex are taken to interconvert freely.", "structures": "The lowest few forms of each molecule and the lowest path's saddles were relaxed in ωB97X-D3(BJ), in def2-TZVP with def2-SVP on C and H. So were that path's intermediates, and the reactants' complex and the deepest one where the potential binds them by over 34 kJ/mol, in one whole spin. That functional also gave the harmonic vibrations (by finite differences), the dipoles, the Mayer bond orders and the Hirshfeld charges, whose free atoms are spherical, spin-restricted Hartree–Fock ones.", "energies": "Single points on those structures in def2-TZVPD, with no counterpoise correction. ωB97M-V is the main method, and each molecule has the spin that is lowest in it. Open shells are unrestricted, and so is a singlet saddle, pair's complex or molecule with a partly filled d shell, where ωB97X-D3(BJ) finds that lower. Those states were tested for stability only in that functional, from which the others start. The d⁰ molecules of Cr, Ru and Os were tested too, unless a doubt says otherwise, but are taken as open shells only where all four functionals prefer that by 8 kJ/mol or more, since exact exchange favours it. Other singlet molecules are restricted and untested. r²SCAN has no exact exchange, and usually puts barriers too low. Spin–orbit coupling is left out, but for the levels of free O, OH and halogen atoms, which are from separate first-order PBE0 runs in our DFT code.", "CCSD(T)": "On restricted Hartree–Fock orbitals with a frozen core, in def2-TZVPP, plus MP2's change on going to def2-QZVPP. It isn't extrapolated to a complete basis. Transition metals' outer s and p shells, and the d shells of Ga to Br and In to I, are correlated in these valence bases with no counterpoise correction, which overbinds their saddles and complexes (by up to 26 kJ/mol, or 39%, in a few tests in MP2).", "thermal_terms": "Ideal gases at 1 bar, of rigid rotors with unscaled harmonic vibrations, each in one conformer. The entropy of modes under about 100 cm⁻¹ is damped by Grimme's formula. All the methods share these terms.", "rates": "Transition-state theory from the free reactants over each saddle, with Eckart's tunnelling. That is in series with their meeting, as hard spheres 5 Å across, and with the products' parting, by detailed balance with such a meeting (or for a single product, with its falling apart at kT/h). They're forward rates, in the limit of high pressure, with any complex in a steady state. An error of 10 kJ/mol changes one eightfold at 300 °C. The shared entropies' error can be tenfold too, and isn't in the spread."}, "known_errors": ["Against measurements on small molecules, ωB97M-V missed three of our five marks. Its reaction enthalpies are off by 7 kJ/mol on average (8%) in 27 cases with no transition metal, which passed, and by 20 (24%) in 14 with one, which missed. Its 16 rates of abstraction are off threefold on average, which passed. Its 12 other rates are off twentyfold, and their changes between like cases by 106%, which missed. The worst are its only two of transition metals: Ti(NMe2)4 with NH3 is ten million times too slow, for no known reason, and Fe(CO)4 with H2, which changes spin, 20,000 times too fast. Its 20 activation energies are off by 7 kJ/mol (42%), which missed. In that order CCSD(T), which lacks that Ti case, is off by 6%, 16%, elevenfold, eightfold and 21%. Four more cases have no calculated rate. Nearly all the rates are of silanes and germanes, and none is of Mo, W, Ru, Rh or Ir, nor of an exchange between centres, a silylation, an addition to an oxo or a transfer of O.", "In 47 random cases with a rate, most of them small, a separate search from other random starts gave one over ten times higher in 1 (2%), by 300,000 times, and over ten times lower in 2.", "DFT refines only the potential's lowest saddle for a stage, unless that fails. "], "molecules": {"Pt(CH2CHCH2)2": {"spin": "singlet", "reacting_bonds": ["Pt–C 2.11 Å, order 0.43; summed over that group's 3 donor atoms, 1.77"], "charges_e": ["Pt +0.27"], "dipole_D": 0.32, "symmetry_number": 2}, "SiH2Cl2": {"spin": "singlet", "reacting_bonds": ["Si–Cl 2.04 Å, order 1.18"], "charges_e": ["Si +0.35"], "dipole_D": 1.23, "symmetry_number": 2}, "Pt(CH2CHCH2)Cl": {"spin": "singlet", "reacting_bonds": ["Pt–Cl 2.24 Å, order 0.94"], "charges_e": ["Pt +0.25"], "dipole_D": 5.45, "symmetry_number": 1}, "SiH2ClCH2CHCH2": {"spin": "singlet", "reacting_bonds": ["Si–C 1.87 Å, order 1.05"], "charges_e": ["Si +0.34"], "dipole_D": 1.69, "symmetry_number": 1}}, "reaction_enthalpy_at_298_K_kJ_mol": {"ωB97M-V": 67.5, "PW6B95-D3(BJ)": 63.3, "PBE0-D3(BJ)": 65.2, "r²SCAN-D4": 64.5, "CCSD(T)": 67.6, "range": "4.3 kJ/mol, 7% of their mean size", "signs": "agree"}, "of_which_zero_point_kJ_mol": -1.5, "reaction_entropy_at_298_K_J_mol_K": 42.0, "ωB97M-V_reaction_free_energy_at_1_bar_kJ_mol": {"100 °C": 52.6, "200 °C": 49.7, "300 °C": 47.0, "400 °C": 44.6}, "paths": [{"whole_spin": "singlet", "tries": 192, "path": "The lowest found. A lower one may exist.", "stages": [{"saddle_between": "the reactants' complex and an intermediate that of the reacting bonds has only the old Pt–C and the new Pt–Cl, by descents in DFT", "imaginary_mode_cm-1": "110i", "enthalpy_over_the_free_reactants_at_298_K_kJ_mol": {"ωB97M-V": 76.9, "PW6B95-D3(BJ)": 71.5, "PBE0-D3(BJ)": 72.7, "r²SCAN-D4": 75.2, "range": "5.4 kJ/mol, 7% of their mean size", "signs": "agree"}, "of_which_zero_point_kJ_mol": 4.7, "entropy_at_298_K_J_mol_K": -174.1, "parting": ["Pt–C 2.15 Å, order 0.46; summed over that group's 3 donor atoms, 1.61", "Si–Cl 2.17 Å, order 0.95"], "forming": ["Pt–Cl 2.80 Å, order 0.18", "Si–C 2.83 Å, order 0.16"], "other_bonds_between_the_two": ["Pt–Si 2.69 Å, order 0.36"], "charge_on_the_first_reactants_atoms_e": 0.28, "structure_Å": "Pt 0.00 0.00 0.00; C -0.71 2.02 -0.36; H -1.49 2.01 -1.13; H 0.02 2.83 -0.45; C -1.09 1.59 0.96; H -0.56 1.99 1.83; C -1.88 0.43 1.09; H -2.62 0.18 0.33; H -2.04 0.00 2.08; C 0.63 -1.87 0.93; H -0.07 -2.71 0.96; H 1.05 -1.56 1.89; C 1.36 -1.64 -0.26; H 1.14 -2.24 -1.16; C 2.09 -0.43 -0.42; H 2.54 -0.21 -1.40; H 2.60 0.02 0.44; Cl -1.51 -0.91 -2.17; Si 0.06 0.52 -2.64; H 1.15 1.47 -2.32; H -0.86 1.37 -3.45; Cl 1.17 -0.78 -3.83"}, {"saddle_between": "an intermediate that of the reacting bonds has only the old Pt–C and the new Pt–Cl and the products' complex, by descents on the potential, whose saddle is like this one", "imaginary_mode_cm-1": "137i", "enthalpy_over_the_free_reactants_at_298_K_kJ_mol": {"ωB97M-V": 80.5, "PW6B95-D3(BJ)": 78.9, "PBE0-D3(BJ)": 73.1, "r²SCAN-D4": 73.0, "range": "7.5 kJ/mol, 10% of their mean size", "signs": "agree"}, "of_which_zero_point_kJ_mol": 1.8, "entropy_at_298_K_J_mol_K": -163.1, "parting": ["Pt–C 2.21 Å, order 0.40; summed over that group's 3 donor atoms, 0.43", "Si–Cl 3.51 Å, order 0.02"], "forming": ["Pt–Cl 2.32 Å, order 0.81", "Si–C 2.21 Å, order 0.60"], "other_bonds_between_the_two": ["Pt–Si 2.35 Å, order 0.63"], "charge_on_the_first_reactants_atoms_e": 0.4, "structure_Å": "Pt 0.00 0.00 0.00; C -1.82 -0.75 1.00; H -1.51 0.12 1.61; H -2.78 -0.46 0.56; C -1.91 -1.95 1.91; H -2.63 -2.72 1.62; C -1.19 -2.11 3.02; H -0.47 -1.36 3.35; H -1.30 -3.00 3.65; C 1.52 -1.14 0.94; H 1.73 -0.60 1.88; H 1.40 -2.22 1.05; C 2.01 -0.61 -0.29; H 2.16 -1.27 -1.15; C 1.91 0.80 -0.47; H 2.06 1.22 -1.47; H 2.14 1.47 0.36; Cl -3.16 -2.27 -1.30; Si -1.19 -1.86 -0.81; H -0.59 -1.66 -2.15; H -0.65 -3.09 -0.20; Cl -1.32 1.64 -0.98"}], "lowest_complexes_found": [{"what": "the products' complex", "enthalpy_over_the_free_reactants_at_298_K_kJ_mol": {"ωB97M-V": -41.7, "PW6B95-D3(BJ)": -36.4, "PBE0-D3(BJ)": -43.0, "r²SCAN-D4": -39.4, "range": "6.6 kJ/mol, 16% of their mean size", "signs": "agree"}, "entropy_at_298_K_J_mol_K": -164.1, "parting": ["Pt–C 2.19 Å, order 0.53; summed over that group's 3 donor atoms, 1.05", "Si–Cl 3.93 Å, order 0.00"], "forming": ["Pt–Cl 2.33 Å, order 0.76", "Si–C 1.87 Å, order 1.06"], "charge_on_the_first_reactants_atoms_e": 0.32}, {"what": "an intermediate that of the reacting bonds has only the old Pt–C and the new Pt–Cl", "enthalpy_over_the_free_reactants_at_298_K_kJ_mol": {"ωB97M-V": 33.9, "PW6B95-D3(BJ)": 36.4, "PBE0-D3(BJ)": 28.3, "r²SCAN-D4": 23.6, "range": "12.8 kJ/mol, 42% of their mean size", "signs": "agree"}, "entropy_at_298_K_J_mol_K": -159.5, "parting": ["Pt–C 2.11 Å, order 0.65; summed over that group's 3 donor atoms, 1.14", "Si–Cl 3.25 Å, order 0.05"], "forming": ["Pt–Cl 2.36 Å, order 0.77", "Si–C 2.94 Å, order 0.15"], "other_bonds_between_the_two": ["Pt–Si 2.30 Å, order 0.84"], "charge_on_the_first_reactants_atoms_e": 0.43}]}], "rates": {"°C": [100, 200, 300, 400], "log10_rate_constant_cm3_per_molecule_and_s": {"ωB97M-V": [-26.7, -24.3, -22.7, -21.5], "PW6B95-D3(BJ)": [-26.2, -23.9, -22.4, -21.3], "PBE0-D3(BJ)": [-25.9, -23.7, -22.2, -21.1], "r²SCAN-D4": [-26.2, -23.9, -22.4, -21.3], "range": [0.8, 0.6, 0.5, 0.4]}, "ωB97M-V_log10_chance_per_collision": [-17.1, -14.7, -13.2, -12.1], "ωB97M-V_limited_at_300_°C_by": "a saddle", "ωB97M-V_tunnelling_factor_at_the_highest_saddle": [1.0, 1.0, 1.0, 1.0]}, "run_times": ["search over shapes, conformers and spins, with the learned potential OrbMol-v2, 4 runs (5 to 17 atoms): 13 to 99 s each on 4 vCPUs (AMD EPYC, Intel Xeon).", "ωB97X-D3(BJ) relaxations and vibrations, and single points in four functionals, in PySCF, 3 runs (10 to 17 atoms): 238 to 759 s each on 8 vCPUs (AMD EPYC, Intel Xeon).", "ωB97X-D3(BJ) relaxations and vibrations, and single points in four functionals, in PySCF (5 atoms): 66 s on 4 vCPUs (AMD EPYC).", "search for a reaction's path, with the learned potential OrbMol-v2, 2 runs (22 atoms): 965 to 1,173 s each on 16 vCPUs (AMD EPYC).", "ωB97X-D3(BJ) saddle search and vibrations, and single points in four functionals, in PySCF, 2 runs (22 atoms): 1,758 to 6,289 s each on 16 vCPUs (AMD EPYC).", "ωB97X-D3(BJ) relaxation of a complex, its vibrations, and single points in four functionals, in PySCF, 2 runs (22 atoms): 2,337 to 2,339 s each on 16 vCPUs (AMD EPYC, Intel Xeon).", "CCSD(T) in a triple-zeta basis, and MP2 in that and a quadruple-zeta one, in PySCF (17 atoms): 2,247 s on 32 vCPUs (Intel Xeon).", "CCSD(T) in a triple-zeta basis, and MP2 in that and a quadruple-zeta one, in PySCF (5 atoms): 63 s on 4 vCPUs (AMD EPYC).", "CCSD(T) in a triple-zeta basis, and MP2 in that and a quadruple-zeta one, in PySCF (10 atoms): 471 s on 16 vCPUs (AMD EPYC).", "CCSD(T) in a triple-zeta basis, and MP2 in that and a quadruple-zeta one, in PySCF (12 atoms): 453 s on 8 vCPUs (AMD EPYC)."]}